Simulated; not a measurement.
{"material": "I4/mcm TiSb₂(110) on R-3c Ga₂O₃(01-12)", "family": "metals on semiconductors and insulators", "design": {"substrate": "Ga2O3 R-3c", "film": "TiSb2", "fit": 1}, "method": "One abrupt interface between two stoichiometric slabs in vacuum, at 0 K, with the film strained to the substrate. Indices are on the axes of each space group's standard setting. Each crystal was relaxed beforehand in r²SCAN+rVV10 in VASP. The learned potential PET-MAD ranked its faces and endings, and with D3 chose the arrangement, and but for magnetic metals and some other magnets set the film's thinning and inner displacements and each slab's far face, which DFT holds as they are. r²SCAN+rVV10 in our DFT code (PAW, 480 eV, dipole correction) relaxed up to 6 Å on each side of the interface, and the same atoms of each slab alone, for up to three pairs of endings. The values are those of the pair with the highest work of separation less the cost of its two cuts, which is the potential's less what the bare slabs gain in DFT. Band edges are those of the unstrained bulk crystals in HSE06, plus any spin–orbit shift from r²SCAN in VASP, lined up by the atoms' potentials in each slab's middle, and followed to the interface along any field there.", "check_against_measurements": {"summary": "The barriers were compared with published measurements on 249 pairs, whatever face was measured and with a pair's two barriers related by its measured gap, and were 0.45 eV off for electrons and 0.53 for holes (root mean square), with the largest misses on wide gaps. Their differences between two substrates under one metal beat predicting none, though for electrons only narrowly without the gaps of over 5 eV, but those between two metals on one substrate didn't: they were 0.44 eV off against 0.38, though 70% of those measured at 0.2 eV or more had the right sign. The works were compared with those of 62 pairs, mostly from liquid drops on ceramics or glass and then raised by 28% (the median by which the solid metals' calculated surface energies exceed their liquids' measured surface tensions), and were 0.76 J/m² too high on average, most of all on nitrides, SiC and diamond, and their differences were worse than predicting none (1.04 against 0.54 J/m²). The dipole is unchecked. Where two metals' barriers were calculated to differ by 0.65 eV or more, the measured difference was typically a third of that, so a ranking of metals is the calculation's, and may not hold in real contacts. The 25 electron barriers that were calculated at 0.6 eV or less, with 1.5 eV or more for holes, were 0.5 eV too low on average. About a fifth of the library was added after this comparison: most of its magnets, ordered alloys and semimetals, every crystal of over 24 atoms, and those with Pr, Nd or a noble gas. Eleven electron barriers with those metals, seven of them Cr's, were then 0.77 eV off, or 0.43 without Cr on BN, which was 2.2 eV too low. Three more were stopped unfinished.", "properties": {"electron barrier": {"bar": "missed, with an error in a change of substrate of 0.63 eV, against a bar of 0.40 and 1.31 for predicting no change", "least_change_taken_as_resolved": "0.65 eV"}, "hole barrier": {"bar": "missed, with an error in a change of substrate of 0.80 eV, against a bar of 0.40 and 1.71 for predicting no change", "least_change_taken_as_resolved": "0.8 eV"}}, "failed": {"a barrier's change between two metals on one substrate": "an error of 0.44 eV, against a bar of 0.40 and 0.38 for predicting no change", "work of separation": "an error in a change of 1.04 J/m², against a bar of 0.45 and 0.54 for predicting no change"}}, "known_limit": "Against measurements of liquid metals on crystals with a gap, this method's works of separation did worse than predicting no change. They are those of ideal, clean faces, and can be many times the measured ones, above all on diamond, SiC and nitrides. Our DFT code often warns that a k-mesh, which is shifted off Γ, lacks the crystal's symmetry. For 107 bulk crystals with that warning, the HSE06 gaps were within 0.1 eV of VASP's. Its effect on the slabs is untested.", "warnings": ["Nothing tests how far the two crystals would react in time, or whether this interface could be grown. Other faces, endings or oxygen contents can give very different values."], "caution": "Some of these results are doubtful; see the notes after them.", "substrate": {"formula": "Ga2O3", "space_group": "R-3c", "lattice_lengths_A": [4.985, 4.985, 13.421], "face": "(01-12)", "cells_in_the_ending": 1, "outer_planes_before_relaxing": "O₂, Ga₂ at 0.3 Å, O₂ at 1.1 Å, Ga₂ at 1.9 Å", "on_the_relaxed_bare_face": "each element's outermost atom lies at a depth of 0.0 Å for O and 0.4 Å for Ga", "hse06_gap_eV": 4.63, "r2scan_rvv10_gap_without_spin_orbit_coupling_eV": 3.53, "spin_orbit_coupling_included": true, "bare_ionisation_energy_eV": 8.14, "bare_electron_affinity_eV": 3.51}, "film": {"formula": "TiSb2", "space_group": "I4/mcm", "lattice_lengths_A": [6.677, 6.677, 5.785], "face": "(110)", "cells_in_the_ending": 1, "outer_planes_before_relaxing": "Sb, Ti₂ at 0.9 Å, Sb at 1.9 Å", "on_the_relaxed_bare_face": "each element's outermost atom lies at a depth of 0.0 Å for Sb and 1.1 Å for Ti", "note": "The lattice lengths are the unstrained crystal's, and the bare levels the strained film's.", "bare_work_function_eV": 4.63}, "fit": "2 cells of TiSb₂(110) on 2 of Ga₂O₃(01-12), with [1-1-1] along [01-1-1], in 53.0 Å² and 136 atoms; the film is strained by +2.1% and −4.9% in the plane and +1.2% along its normal", "values": {"electron_barrier_eV": 0.53, "hole_barrier_eV": 4.11, "work_of_separation_J_per_m2": 1.59, "shortest_distance_across_A": 1.91, "interface_dipole_eV": 0.6}, "standard_errors": {}, "definitions": {"electron_barrier_eV": "The substrate's conduction edge less the Fermi level.", "hole_barrier_eV": "The Fermi level less the substrate's valence edge.", "work_of_separation_J_per_m2": "The energy to part the interface into two relaxed slabs, with the film still strained.", "shortest_distance_across_A": "The shortest distance between an atom of the substrate and one of the film.", "interface_dipole_eV": "How far joining raises the film's levels against the substrate's, from where a common vacuum level puts them."}, "search": ["the learned potential PET-MAD, with D3's dispersion, relaxed 32 placings of 2 pairs of endings, and has a work of separation of 1.76 J/m² for this one", "Ga₂O₃ ends, before relaxing and in one cell of its face, in O₂, Ga₂ at 0.3 Å, O₂ at 1.1 Å, Ga₂ at 1.9 Å", "TiSb₂ ends, before relaxing and in one cell of its face, in Sb, Ti₂ at 0.9 Å, Sb at 1.9 Å"], "other_endings": ["in the same DFT with TiSb₂ ending in Sb₂, Sb at 1.4 Å, Ti₂ at 2.4 Å, which ranks 0.91 J/m² behind: electron barrier 1.32 eV, hole barrier 3.31 eV, dipole +0.13 eV and work of separation 0.71 J/m², with a bare work function of 4.97 eV for TiSb₂ and Sb–O nearest across (its joined cell's furthest atom, of O, moved 0.32 Å)"], "bonding": "shortest distance across 1.91 Å (Ti–O, the film's atom first); contacts within 1.17 times their covalent radii and 0.7 Å of both atoms' shortest: Ti–O 7.5 per nm² at 1.91–2.02 Å, Sb–Ga 5.7 per nm² at 2.66–3.04 Å, Ti–Ga 1.9 per nm² at 2.67 Å", "structure": {"cell_A": [[0.0, 5.32, 0.0], [-9.971, 0.0, 0.0], [0.0, 0.0, 44.8]], "symbols": "O O Ga Ga O O Ga Ga O O O O Ga Ga O O Ga Ga O O O O Ga Ga O O Ga Ga O O O O Ga Ga O O Ga Ga O O O O Ga Ga O O Ga Ga O O O O Ga Ga O O Ga Ga O O O O Ga Ga O O Ga Ga O O O O Ga Ga O O Ga Ga O O O O Ga Ga O O Ga Ga O O O O Ga Ga O O Ga Ga O O Sb Sb Sb Ti Ti Sb Sb Sb Sb Ti Ti Sb Sb Sb Sb Ti Ti Sb Sb Sb Sb Ti Ti Sb Sb Sb Sb Ti Ti Sb Sb Sb Sb Ti Ti Sb", "substrate_atoms": 100, "positions_from_the_learned_potential_A": [[-4.25, 3.52, 6.61], [-3.22, 0.87, 6.61], [-2.67, 2.64, 7.04], [-9.79, 5.3, 7.04], [-0.96, 1.43, 7.6], [-1.53, 4.09, 7.6], [-0.04, 2.93, 8.41], [-2.45, 0.27, 8.41], [-3.27, 2.19, 8.85], [-4.2, 4.85, 8.84], [-1.72, 0.43, 10.2], [-0.77, 3.09, 10.2], [-9.97, 4.99, 10.57], [-2.49, 2.33, 10.57], [-3.47, 3.79, 11.33], [-4.01, 1.13, 11.33], [-2.49, 5.26, 12.09], [-0.0, 2.6, 12.09], [-0.76, 4.5, 12.43], [-1.74, 1.84, 12.43], [-4.23, 2.76, 13.86], [-3.25, 0.1, 13.86], [-2.49, 2.0, 14.19], [-0.0, 4.66, 14.19], [-0.98, 0.81, 14.96], [-1.51, 3.47, 14.96], [-0.0, 2.28, 15.72], [-2.49, 4.94, 15.72], [-3.25, 1.52, 16.06], [-4.23, 4.18, 16.06], [-1.74, 5.1, 17.49], [-0.76, 2.44, 17.49], [-0.0, 4.33, 17.82], [-2.49, 1.67, 17.82], [-3.49, 3.13, 18.62], [-4.02, 0.48, 18.58], [-2.51, 4.61, 19.3], [-0.01, 1.98, 19.34], [-0.78, 3.85, 19.72], [-1.72, 1.21, 19.65], [-4.25, 2.02, 21.19], [-3.22, 4.83, 21.04], [-2.47, 1.27, 21.36], [-0.18, 4.09, 21.49], [-1.04, 0.25, 22.24], [-1.66, 2.77, 22.31], [-0.12, 1.72, 23.02], [-2.56, 3.59, 23.86], [-5.31, 1.31, 24.85], [-4.34, 3.37, 23.3], [-9.24, 3.52, 6.61], [-8.21, 0.87, 6.61], [-7.65, 2.64, 7.04], [-4.81, 5.3, 7.04], [-5.94, 1.43, 7.6], [-6.52, 4.09, 7.6], [-5.03, 2.93, 8.41], [-7.43, 0.27, 8.41], [-8.26, 2.19, 8.85], [-9.19, 4.85, 8.84], [-6.71, 0.43, 10.2], [-5.75, 3.09, 10.2], [-4.98, 4.99, 10.57], [-7.48, 2.33, 10.57], [-8.46, 3.79, 11.33], [-8.99, 1.13, 11.33], [-7.48, 5.26, 12.09], [-4.99, 2.6, 12.09], [-5.74, 4.5, 12.43], [-6.72, 1.84, 12.43], [-9.21, 2.76, 13.86], [-8.23, 0.1, 13.86], [-7.48, 2.0, 14.19], [-4.99, 4.66, 14.19], [-5.97, 0.81, 14.96], [-6.5, 3.47, 14.96], [-4.99, 2.28, 15.72], [-7.48, 4.94, 15.72], [-8.23, 1.52, 16.06], [-9.21, 4.18, 16.06], [-6.72, 5.1, 17.49], [-5.74, 2.44, 17.49], [-4.99, 4.33, 17.82], [-7.48, 1.67, 17.82], [-8.45, 3.13, 18.64], [-8.99, 0.47, 18.65], [-7.45, 4.59, 19.35], [-4.98, 1.95, 19.36], [-5.74, 3.81, 19.79], [-6.71, 1.15, 19.68], [-9.29, 2.14, 21.17], [-8.27, 4.8, 21.2], [-7.62, 1.33, 21.3], [-4.79, 4.03, 21.48], [-5.95, 0.07, 22.27], [-6.69, 2.62, 22.24], [-5.23, 1.69, 23.01], [-7.4, 4.23, 22.89], [-8.5, 0.8, 23.7], [-9.39, 3.59, 23.32], [-6.05, 2.47, 38.18], [-7.64, 5.03, 38.19], [-4.33, 5.08, 36.87], [-4.35, 2.42, 35.8], [-6.84, 1.08, 35.76], [-6.84, 3.75, 34.93], [-3.59, 3.83, 33.43], [-5.09, 0.99, 33.43], [-6.84, 3.75, 31.98], [-6.84, 1.09, 31.07], [-4.34, 2.42, 31.01], [-4.34, 5.07, 30.12], [-6.12, 2.52, 28.66], [-7.59, 5.03, 28.67], [-4.29, 5.05, 27.23], [-4.41, 2.37, 26.27], [-6.81, 1.14, 26.19], [-6.9, 3.85, 25.44], [-1.06, 5.13, 38.18], [-2.65, 2.37, 38.19], [-9.31, 2.42, 36.87], [-9.33, 5.08, 35.8], [-1.85, 3.74, 35.76], [-1.85, 1.09, 34.93], [-8.58, 1.17, 33.43], [-0.1, 3.65, 33.43], [-1.85, 1.09, 31.98], [-1.85, 3.75, 31.07], [-9.33, 5.08, 31.01], [-9.33, 2.42, 30.1], [-1.1, 5.17, 28.71], [-2.59, 2.31, 28.69], [-9.39, 2.45, 26.76], [-9.38, 4.83, 24.76], [-1.84, 3.8, 26.37], [-1.68, 1.09, 25.35]], "relaxed_positions_A": [[-4.25, 3.52, 6.61], [-3.22, 0.87, 6.61], [-2.67, 2.64, 7.04], [-9.79, 5.3, 7.04], [-0.96, 1.43, 7.6], [-1.53, 4.09, 7.6], [-0.04, 2.93, 8.41], [-2.45, 0.27, 8.41], [-3.27, 2.19, 8.85], [-4.2, 4.85, 8.84], [-1.72, 0.43, 10.2], [-0.77, 3.09, 10.2], [-9.97, 4.99, 10.57], [-2.49, 2.33, 10.57], [-3.47, 3.79, 11.33], [-4.01, 1.13, 11.33], [-2.49, 5.26, 12.09], [0.0, 2.6, 12.09], [-0.76, 4.5, 12.43], [-1.74, 1.84, 12.43], [-4.23, 2.76, 13.86], [-3.25, 0.1, 13.86], [-2.49, 2.0, 14.19], [0.0, 4.66, 14.19], [-0.98, 0.81, 14.96], [-1.51, 3.47, 14.96], [0.0, 2.28, 15.72], [-2.49, 4.94, 15.72], [-3.25, 1.52, 16.06], [-4.23, 4.18, 16.06], [-1.74, 5.1, 17.49], [-0.76, 2.44, 17.49], [0.0, 4.33, 17.82], [-2.49, 1.67, 17.82], [-3.48, 3.14, 18.59], [-4.03, 0.5, 18.56], [-2.51, 4.61, 19.31], [0.01, 1.97, 19.33], [-0.78, 3.86, 19.69], [-1.72, 1.22, 19.63], [-4.22, 2.05, 21.16], [-3.24, 4.86, 21.02], [-2.46, 1.27, 21.35], [-0.14, 4.07, 21.46], [-1.03, 0.22, 22.2], [-1.63, 2.76, 22.28], [-0.1, 1.7, 22.99], [-2.46, 3.68, 23.82], [-5.26, 1.42, 24.88], [-4.26, 3.39, 23.3], [-9.24, 3.52, 6.61], [-8.21, 0.87, 6.61], [-7.65, 2.64, 7.04], [-4.81, 5.3, 7.04], [-5.94, 1.43, 7.6], [-6.52, 4.09, 7.6], [-5.03, 2.93, 8.41], [-7.43, 0.27, 8.41], [-8.26, 2.19, 8.85], [-9.19, 4.85, 8.84], [-6.71, 0.43, 10.2], [-5.75, 3.09, 10.2], [-4.98, 4.99, 10.57], [-7.48, 2.33, 10.57], [-8.46, 3.79, 11.33], [-8.99, 1.13, 11.33], [-7.48, 5.26, 12.09], [-4.99, 2.6, 12.09], [-5.74, 4.5, 12.43], [-6.72, 1.84, 12.43], [-9.21, 2.76, 13.86], [-8.23, 0.1, 13.86], [-7.48, 2.0, 14.19], [-4.99, 4.66, 14.19], [-5.97, 0.81, 14.96], [-6.5, 3.47, 14.96], [-4.99, 2.28, 15.72], [-7.48, 4.94, 15.72], [-8.23, 1.52, 16.06], [-9.21, 4.18, 16.06], [-6.72, 5.1, 17.49], [-5.74, 2.44, 17.49], [-4.99, 4.33, 17.82], [-7.48, 1.67, 17.82], [-8.45, 3.15, 18.59], [-8.99, 0.48, 18.6], [-7.45, 4.59, 19.37], [-5.0, 1.94, 19.39], [-5.72, 3.83, 19.76], [-6.74, 1.17, 19.7], [-9.28, 2.14, 21.11], [-8.25, 4.76, 21.13], [-7.61, 1.3, 21.41], [-4.79, 4.02, 21.5], [-5.93, 0.1, 22.28], [-6.62, 2.69, 22.22], [-5.21, 1.73, 23.05], [-7.4, 4.25, 22.91], [-8.42, 0.78, 23.39], [-9.34, 3.56, 23.27], [-5.92, 2.62, 38.24], [-7.51, 5.18, 38.25], [-4.2, 5.22, 36.93], [-4.22, 2.56, 35.86], [-6.71, 1.23, 35.82], [-6.71, 3.89, 34.99], [-3.47, 3.98, 33.49], [-4.97, 1.14, 33.49], [-6.71, 3.89, 32.04], [-6.71, 1.23, 31.13], [-4.22, 2.56, 31.07], [-4.22, 5.22, 30.16], [-5.96, 2.68, 28.73], [-7.46, 5.18, 28.76], [-4.19, 5.15, 27.26], [-4.31, 2.48, 26.26], [-6.67, 1.27, 26.33], [-6.86, 3.99, 25.5], [-0.94, 5.28, 38.24], [-2.52, 2.52, 38.25], [-9.19, 2.56, 36.93], [-9.21, 5.22, 35.86], [-1.72, 3.89, 35.82], [-1.73, 1.23, 34.99], [-8.45, 1.32, 33.49], [0.02, 3.8, 33.49], [-1.72, 1.23, 32.04], [-1.73, 3.89, 31.13], [-9.2, 5.22, 31.07], [-9.21, 2.57, 30.19], [-1.01, 5.28, 28.77], [-2.48, 2.44, 28.74], [-9.28, 2.61, 26.74], [-9.38, 4.86, 24.67], [-1.72, 3.94, 26.38], [-1.54, 1.23, 25.36]], "largest_force_eV_per_A": 0.032}, "notes_on_the_results": {"warnings": ["The joined cell has rearranged, moving an atom of O in Ga₂O₃ by 2.6 Å and an atom of Ti in TiSb₂ by 1.7 Å, and another search could end elsewhere.", "The crystals have begun to react or mix, and the values include that. These atoms have lost at least half of their shortest bonds to their own crystal, and are bonded to the other: 1 Ga of Ga₂O₃ (from O to Ti) and 1 O of Ga₂O₃ (from Ga to Ti)."]}, "run_times": ["structure search with the learned potential PET-MAD and D3 (136 atoms): 412 s on 16 vCPUs (AMD EPYC).", "r²SCAN+rVV10 potentials and edges of a bulk crystal in our DFT code (10 atoms): 5 s on 16 vCPUs (AMD EPYC).", "HSE06 band edges of a bulk crystal in our DFT code (10 atoms): 7 s on 16 vCPUs (AMD EPYC).", "r²SCAN+rVV10 relaxation of a slab in our DFT code, 5 runs (36 to 136 atoms): 48 to 713 s each on 16 vCPUs (AMD EPYC, Intel Xeon).", "r²SCAN+rVV10 single point of a slab in our DFT code, 5 runs (36 to 136 atoms): 55 to 352 s each on 16 vCPUs (AMD EPYC, Intel Xeon)."]}